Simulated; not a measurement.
{"title": "Ordered monolayers of R–C≡CH (R = octadecyl) on Ge(100)-(2×1), with one H on each dimer atom", "method": "Plane-wave PAW DFT in VASP 6.6.1, at 0 K with no vibrations. rev-vdW-DF2 relaxed the structures, and r²SCAN+rVV10, optB88-vdW and BEEF-vdW are single points on those. The three vdW-DFs use VASP's recommended PAW datasets at 500 eV, and r²SCAN+rVV10 harder ones at 600 eV. The single points have real-space projectors, a dipole correction and on a metal a finer mesh of k-points than the relaxations. Smearing is Gaussian, of 0.15 eV on a metal and otherwise 0.03, and energies are extrapolated to none. At each density, rigid molecules with extended chains were packed from random starts, the learned potential PET-MAD-S with D3 relaxed and varied the best of those, and DFT relaxed the lowest few. The free molecule is the lowest of up to four conformers, with its chain extended.", "known_errors": "This kind of calculation missed our marks against measured monolayers, each of which was compared at its measured density, or else at the one with the lowest energy per molecule. For 33 layers the change of work function was off by 0.5 to 0.6 eV (69 to 87%, by the functional), mostly too negative, which is about as poor as guessing one value. Only 8 of those were measured from a clean face, and there rev-vdW-DF2 was off by 0.4 eV (56%). The tilts of 22 were off by 23° (109%), mostly too large. The thicknesses of 13 were off by 18%, and the densities of 18 by 19%, both mostly too small. The energies are unchecked. A second, harder search of 55 random layers found a packing over 0.1 eV lower for 3 of them, by up to 0.3 eV (16%). It moved their changes of work function, which depend strongly on the packing, by about 0.14 eV (12%) on average, and by up to 1.6 eV. Finer k-points moved 16 layers' energies by at most 0.02 eV (0.3% on average). The layer is a perfect crystal with at most three molecules in its cell, on a flat face. So small a cell can space the heads unevenly, which overstates a layer's crowding. A real layer has disordered chains, domains and pinholes, and may rebuild the face, as thiolates do on Cu, Ag and Au by binding adatoms. The search started from the stated form of the head, with acidic protons free to move, so another form may be lower. No barrier to forming the layer, or to its falling apart, was calculated. The energies leave out the entropy that a gas loses on binding, and any solvent, so they don't by themselves say which density forms. ", "face": {"name": "Ge(100)-(2×1), with one H on each dimer atom", "made": "The slab was cut from the bulk crystal, with 7 atomic layers and an H-capped back. The lowest 2 layers and their H are held. It keeps the lattice constants of r²SCAN+rVV10, and was relaxed again in each layer's own cell."}, "molecule": {"formula": "C₂₀H₃₈", "smiles": "C#CCCCCCCCCCCCCCCCCCC", "R": "octadecyl"}, "equation": "Ge–H* + R–C≡CH → Ge–CH=CHR*", "notation": "* marks what is on the face, and a negative energy is downhill from the clean face and the gas. A tilt is from the face's normal, and the thickness runs from the clean face's highest atom to each molecule's highest, both other than H, and is averaged over the cell's molecules. The change of work function is that of the vacuum level over the face, against that under the slab. It leaves out band bending.", "layers": [{"molecules_per_nm²": 3.13, "area_per_molecule_Å²": 32.0, "molecules_in_the_cell": 1, "k_points": "2×4", "energy_of_the_equation_per_molecule_eV": {"rev-vdW-DF2": -3.39, "r²SCAN+rVV10": -3.51, "optB88-vdW": -4.02, "BEEF-vdW": -2.83}, "energy_per_area_in_rev-vdW-DF2_eV_per_nm²": -10.6, "change_of_work_function_eV": {"rev-vdW-DF2": -0.77, "r²SCAN+rVV10": -0.78, "optB88-vdW": -0.77, "BEEF-vdW": -0.79}, "tilt_of_each_tail_degrees": [58], "thickness_Å": 14.4, "gauche_bonds_within_the_cell's_tails": 0, "each_molecule's_bonds_to_the_face_Å": ["C–Ge 1.96"], "packings_relaxed_with_the_potential": 74, "DFT's_other_packings_above_it_eV_per_molecule": [0.03, 0.08]}], "structure_of_one_layer": {"molecules_per_nm²": 3.13, "cell_Å": [[5.657, -5.657, 0.0], [2.828, 2.828, 0.0], [0.0, 0.0, 54.0]], "atoms_Å": ["Ge 2.83 0.00 1.94 held", "H 1.98 -0.85 1.01 held", "H 3.68 0.85 1.01 held", "Ge 5.66 -2.83 1.94 held", "H 4.81 -3.67 1.00 held", "H 6.50 -1.98 1.00 held", "Ge 4.24 -1.41 3.35 held", "Ge 1.41 1.41 3.35 held", "Ge 2.85 -2.85 4.80", "Ge 5.63 -5.63 4.80", "Ge 4.24 -4.24 6.33", "Ge 1.41 -1.41 6.17", "Ge 5.66 -2.83 7.82", "Ge 2.83 0.01 7.57", "Ge 1.49 1.33 9.16", "Ge 4.18 -1.32 9.15", "Ge 0.50 -0.52 10.48", "Ge 5.13 0.56 10.44", "H 5.54 0.18 11.89", "C 2.74 2.67 12.32", "C 1.44 2.75 12.64", "C 0.86 2.93 14.01", "C -0.40 3.81 14.01", "C -1.12 3.85 15.36", "C -2.41 4.66 15.33", "C -3.11 4.71 16.68", "C -4.42 5.50 16.68", "C -5.11 5.55 18.04", "C -6.41 6.34 18.04", "C -7.10 6.38 19.41", "C -8.40 7.18 19.41", "C -9.09 7.22 20.77", "C -10.40 8.02 20.77", "C -11.08 8.06 22.14", "C -12.39 8.84 22.15", "C -13.06 8.91 23.53", "C -14.38 9.68 23.53", "C -15.04 9.75 24.90", "C -16.38 10.50 24.87", "H 3.51 2.78 13.09", "H 0.69 2.63 11.84", "H 0.58 1.94 14.41", "H 1.62 3.33 14.70", "H -1.09 3.43 13.24", "H -0.13 4.84 13.71", "H -1.35 2.81 15.68", "H -0.44 4.27 16.13", "H -2.20 5.69 14.98", "H -3.10 4.23 14.57", "H -3.31 3.68 17.03", "H -2.42 5.15 17.43", "H -5.11 5.06 15.93", "H -4.22 6.54 16.33", "H -4.41 5.99 18.79", "H -5.30 4.51 18.39", "H -7.11 5.90 17.30", "H -6.22 7.37 17.70", "H -7.31 5.35 19.75", "H -6.40 6.82 20.15", "H -8.20 8.22 19.07", "H -9.10 6.75 18.66", "H -9.29 6.19 21.11", "H -8.40 7.66 21.52", "H -10.20 9.05 20.43", "H -11.09 7.58 20.03", "H -11.27 7.03 22.49", "H -10.38 8.51 22.88", "H -13.09 8.38 21.43", "H -12.21 9.87 21.78", "H -13.23 7.88 23.90", "H -12.36 9.37 24.25", "H -15.08 9.20 22.81", "H -14.20 10.70 23.14", "H -15.20 8.73 25.28", "H -14.36 10.24 25.61", "H -16.87 10.50 25.86", "H -17.08 10.03 24.16", "H -16.24 11.55 24.57"]}, "run_times": ["rev-vdW-DF2 relaxation of a molecule in VASP, with the learned potential PET-MAD-S choosing the steps (58 atoms): 592 s on 32 vCPUs (AMD EPYC).", "single points of a molecule in VASP, in rev-vdW-DF2, optB88-vdW, BEEF-vdW (58 atoms): 453 s on 32 vCPUs (Intel Xeon).", "single points of a molecule in VASP, in r²SCAN+rVV10 (58 atoms): 410 s on 32 vCPUs (AMD EPYC).", "search over packings with the learned potential PET-MAD-S and D3 (78 atoms): 407 s on 16 vCPUs (AMD EPYC).", "rev-vdW-DF2 relaxation in VASP, with the learned potential PET-MAD-S choosing the steps, 3 runs (78 atoms): 3,477 to 4,639 s each on 32 vCPUs (AMD EPYC).", "rev-vdW-DF2 relaxation in VASP, with the learned potential PET-MAD-S choosing the steps, 2 runs (20 atoms): 603 to 747 s each on 16 vCPUs (AMD EPYC, Intel Xeon).", "single points in VASP, in rev-vdW-DF2, optB88-vdW, BEEF-vdW (78 atoms): 1,070 s on 32 vCPUs (Intel Xeon).", "single points in VASP, in r²SCAN+rVV10, 2 runs (20 to 78 atoms): 821 to 871 s each on 32 vCPUs (AMD EPYC).", "single points in VASP, in rev-vdW-DF2, with spin (78 atoms): 477 s on 32 vCPUs (Intel Xeon).", "single points in VASP, in rev-vdW-DF2, optB88-vdW, BEEF-vdW (20 atoms): 1,447 s on 16 vCPUs (AMD EPYC)."]}